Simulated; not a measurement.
{"formula": "Li2MgPd2In2", "space_group": "R-3m", "property": "plasma frequency and Fermi velocity", "method": {"name": "r²SCAN", "program": "The DFT code and BoltzTraP2 26.3.1", "known_error": "In our tests on 28 metals, its plasma frequencies missed the measured ones by 13% in the median and were mostly too high, most of all in the magnets Fe and FeSn, at 1.7 and 2.6 times the measured."}, "notes": ["BoltzTraP2 interpolated the bands from 512 irreducible k-points. The sums over the Fermi surface are at 300 K, without spin–orbit coupling. The plasma frequency is Drude's, unscreened. All electrons are taken to have one mean free path λ, which isn't calculated. Correlations that make electrons heavier are left out."], "values": {"plasma_frequency_eV": 6.27, "rms_fermi_velocity_1e5_m_per_s": 9.6, "resistivity_times_mean_free_path_1e-16_ohm_m2": 12.6, "lowest_plasma_frequency_eV": 6.07, "highest_plasma_frequency_eV": 6.37, "resistivity_times_mean_free_path_along_best_axis_1e-16_ohm_m2": 12.3, "resistivity_times_mean_free_path_along_worst_axis_1e-16_ohm_m2": 13.3}, "structure": {"cell": {"a": 4.533, "c": 20.068}, "sites": [["Li", "6c", 0, 0, 0.1489], ["Mg", "3a", 0, 0, 0], ["Pd", "6c", 0, 0, 0.2854], ["In", "6c", 0, 0, 0.4236]], "relaxed_in": "r²SCAN", "starting_structure": "a guess, made by putting other elements into another crystal's structure, and relaxing or resizing it with learned potentials"}, "ground_state": {"method": "r²SCAN", "program": "dft", "energy_above_hull_meV_per_atom": 0, "magnetic_order": "none"}, "notes_on_the_results": {"notes": ["The plasma frequency is 6.37 eV in the ab plane and 6.07 along c, with a root mean square of 6.27. On their own k-mesh, these sums have 0.28 states per eV and atom at the Fermi level.", "The resistivity times λ is 12.3 × 10⁻¹⁶ Ω m² in the ab plane and 13.3 along c, with a harmonic mean of 12.6."]}, "run_times": {"this_property": ["r²SCAN single point with band energies, 2 runs (7 atoms, 392 k-points): 18 s (bands at 80 k-points) and 29 s (bands at 213 k-points) on 4 vCPUs (Intel Xeon).", "r²SCAN single point with band energies, 3 runs (7 atoms, 392 k-points): from 8 s (bands at 320 k-points) to 13 s (bands at 512 k-points) on 16 vCPUs (Intel Xeon), summing to 32 s.", "BoltzTraP2, band interpolation and Boltzmann transport, 3 runs (7 atoms, 5 bands): from 12 s (80 irreducible k-points) to 16 s (213 irreducible k-points) on 4 vCPUs (Intel Xeon), summing to 42 s.", "Together these used 14 vCPU-minutes."]}}